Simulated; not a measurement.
{"formula": "V3Ru", "space_group": "Immm", "property": "Bader charges", "method": {"name": "r²SCAN, with Bader's analysis of the density", "program": "our DFT code", "known_error": "In our tests on over 100 crystals, our DFT code's and VASP's mean charges of an element differed by 0.01 e in the median, and by about 0.3 e at most, in perchlorates, where our DFT code's match a calculation with all the electrons."}, "notes": ["Sites are numbered by element in the order of the structure's list, and are given only where an element's atoms differ by 0.05 e or more.", "A Bader charge is not an oxidation state: in a salt it's usually smaller, and in an alloy it also counts how the atoms share the space.", "Our own script averages the atoms' charges, and gives any maximum of the density on a bond between two like atoms of a non-metal or metalloid to those atoms.", "Electrons between the atoms, as in an electride, count as an atom's unless the density has a maximum there."], "values": {"mean_charges_e": {"V": 0.52, "Ru": -1.57}, "charges_of_unlike_sites_e": {"V1": 0.63, "V2": 0.47}, "mean_basin_volumes_Å3": {"V": 11.2, "Ru": 19.0}}, "structure": {"cell": {"a": 2.965, "b": 4.184, "c": 8.487}, "sites": [["V", "2a", 0, 0, 0], ["V", "4j", 0.5, 0, 0.2506], ["Ru", "2c", 0.5, 0.5, 0]], "relaxed_in": "r²SCAN", "starting_structure": "a guess, made by putting other elements into another crystal's structure, and relaxing or resizing it with learned potentials"}, "ground_state": {"method": "r²SCAN", "program": "our DFT code", "energy_above_hull_meV_per_atom": 0, "magnetic_order": "none"}, "run_times": {"this_property": ["Our DFT code, r²SCAN single point with Bader charges (4 atoms, 4,096 k-points): 44 s on 4 vCPUs (Intel Xeon)."]}}